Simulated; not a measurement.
{"series": "Pairs of Al on a site of Ge with a defect on a site of Ge in rutile GeO2, at the charge -2", "what_changes": "the partner", "about": "These values are gathered from the members' own records, and the series may have further members that aren't given here. A pair of members is compared in the methods that have both. The methods disagree on it if two put it in opposite orders, each by more than any stated margin, and it's otherwise too close to tell if one is within that margin. Signs are counted likewise. A percentage is null where the mean size is within the margin. Agreement between methods doesn't show that they're right.", "quantities": [{"quantity": "the relaxation volume with the Fermi level tied to the valence band's edge, in Å³", "methods_and_checks": ["Plane-wave PAW DFT, from supercells' stresses, with each method on its own lattice. Against measurements, and as a share of their mean size, HSE06 missed the volumes of 12 dopants in Si, Ge, GaAs and diamond by 20% on average, the pressure shifts of 16 levels in Si, Ge, GaAs and InP by 19%, and the traceless dipoles of 6 defects in Si and diamond by 26%, with every clear sign right. Most of those levels' shifts are largely the band's own. No other host was checked, and so no oxide or nitride."], "members": [{"member": "Al on a site of Ge", "note": "In the search this pair lay above its separated parts at every Fermi level, so it isn't bound, and would last only while they can't move.", "HSE06": 0.6, "DD-r²SCAN": 0.9, "r²SCAN": 0.5, "HSEsol": 0.7}, {"member": "Ga on a site of Ge", "note": "In the search this pair lay above its separated parts at every Fermi level, so it isn't bound, and would last only while they can't move.", "HSE06": 3.9, "DD-r²SCAN": 3.9, "r²SCAN": 3.7, "HSEsol": 3.7}], "agreement": {"margin": 0.7, "all methods": {"on_each_member's_sign": {"agree": 1, "disagree": 0, "too_close_to_tell": 1}, "on_each_pair's_order": {"agree": 1, "disagree": 0}}, "DD-r²SCAN against HSE06": {"on_each_member's_sign": {"agree": 1, "disagree": 0, "too_close_to_tell": 1}, "on_each_pair's_order": {"agree": 1, "disagree": 0}, "mean_difference": 0.15, "mean_absolute_difference_as_percent_of_the_mean_size": 6.7, "mean_absolute_difference_in_changes_between_members_as_percent_of_their_mean_size": 9.1}, "r²SCAN against HSE06": {"on_each_member's_sign": {"agree": 1, "disagree": 0, "too_close_to_tell": 1}, "on_each_pair's_order": {"agree": 1, "disagree": 0}, "mean_difference": -0.15, "mean_absolute_difference_as_percent_of_the_mean_size": 6.7, "mean_absolute_difference_in_changes_between_members_as_percent_of_their_mean_size": 3.0}, "HSEsol against HSE06": {"on_each_member's_sign": {"agree": 1, "disagree": 0, "too_close_to_tell": 1}, "on_each_pair's_order": {"agree": 1, "disagree": 0}, "mean_difference": -0.05, "mean_absolute_difference_as_percent_of_the_mean_size": 6.7, "mean_absolute_difference_in_changes_between_members_as_percent_of_their_mean_size": 9.1}}}]}